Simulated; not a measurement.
{"reaction": "SiH2I2 + SiH3N(CH3)2 → SiHI2N(CH3)2 + SiH4", "what": "Exchange of ligands in the gas: H on Si changes places with N(CH3)2 on the Si of SiH3N(CH3)2.", "about": "One reaction of two uncharged molecules in the gas. The first is a precursor for atomic layer or chemical vapour deposition, a fragment of one or the product of its earlier exchanges, and the other a co-reactant, etchant, by-product or radical that it may meet. Such reactions run where doses overlap, and are only analogues of those on a surface. The reaction was listed by rule, so the same pair may react faster in another way, and its molecules may never have been made. Each is taken as a monomer, though some, such as BH3 and many of Al's, dimerise. Formulas show which atoms are joined, and no multiple bonds.", "method": {"program": "PySCF 2.15.1, in Gaussian basis sets with density fitting. Elements beyond Kr have scalar-relativistic core potentials, and lighter ones no relativity.", "search": "The learned potential OrbMol-v2 searched each molecule's shapes, conformers and spins. It sought the path from random guesses with the bonds half made, and by drawing the free molecules together, and followed each saddle down on both sides. Isomers of one complex are taken to interconvert freely.", "structures": "The lowest few forms of each molecule and the lowest path's saddles were relaxed in ωB97X-D3(BJ), in def2-TZVP with def2-SVP on C and H. So were that path's intermediates, and the reactants' complex and the deepest one where the potential binds them by over 34 kJ/mol, in one whole spin. That functional also gave the harmonic vibrations (by finite differences), the dipoles, the Mayer bond orders and the Hirshfeld charges, whose free atoms are spherical, spin-restricted Hartree–Fock ones.", "energies": "Single points on those structures in def2-TZVPD, with no counterpoise correction. ωB97M-V is the main method, and each molecule has the spin that is lowest in it. Open shells are unrestricted, and so is a singlet saddle, pair's complex or molecule with a partly filled d shell, where ωB97X-D3(BJ) finds that lower. Those states were tested for stability only in that functional, from which the others start. The d⁰ molecules of Cr, Ru and Os were tested too, unless a doubt says otherwise, but are taken as open shells only where all four functionals prefer that by 8 kJ/mol or more, since exact exchange favours it. Other singlet molecules are restricted and untested. r²SCAN has no exact exchange, and usually puts barriers too low. Spin–orbit coupling is left out, but for the levels of free O, OH and halogen atoms, which are from separate first-order PBE0 runs in our DFT code.", "CCSD(T)": "On restricted Hartree–Fock orbitals with a frozen core, in def2-TZVPP, plus MP2's change on going to def2-QZVPP. It isn't extrapolated to a complete basis. Transition metals' outer s and p shells, and the d shells of Ga to Br and In to I, are correlated in these valence bases with no counterpoise correction, which overbinds their saddles and complexes (by up to 26 kJ/mol, or 39%, in a few tests in MP2).", "thermal_terms": "Ideal gases at 1 bar, of rigid rotors with unscaled harmonic vibrations, each in one conformer. The entropy of modes under about 100 cm⁻¹ is damped by Grimme's formula. All the methods share these terms.", "rates": "Transition-state theory from the free reactants over each saddle, with Eckart's tunnelling. That is in series with their meeting, as hard spheres 5 Å across, and with the products' parting, by detailed balance with such a meeting (or for a single product, with its falling apart at kT/h). They're forward rates, in the limit of high pressure, with any complex in a steady state. An error of 10 kJ/mol changes one eightfold at 300 °C. The shared entropies' error can be tenfold too, and isn't in the spread."}, "known_errors": ["Against measurements on small molecules, ωB97M-V missed three of our five marks. Its reaction enthalpies are off by 7 kJ/mol on average (8%) in 27 cases with no transition metal, which passed, and by 20 (24%) in 14 with one, which missed. Its 16 rates of abstraction are off threefold on average, which passed. Its 12 other rates are off twentyfold, and their changes between like cases by 106%, which missed. The worst are its only two of transition metals: Ti(NMe2)4 with NH3 is ten million times too slow, for no known reason, and Fe(CO)4 with H2, which changes spin, 20,000 times too fast. Its 20 activation energies are off by 7 kJ/mol (42%), which missed. In that order CCSD(T), which lacks that Ti case, is off by 6%, 16%, elevenfold, eightfold and 21%. Four more cases have no calculated rate. Nearly all the rates are of silanes and germanes, and none is of Mo, W, Ru, Rh or Ir, nor of an exchange between centres, a silylation, an addition to an oxo or a transfer of O.", "In 47 random cases with a rate, most of them small, a separate search from other random starts gave one over ten times higher in 1 (2%), by 300,000 times, and over ten times lower in 2.", "DFT refines only the potential's lowest saddle for a stage, unless that fails. "], "molecules": {"SiH2I2": {"spin": "singlet", "reacting_bonds": ["Si–H 1.48 Å, order 0.94"], "charges_e": ["Si +0.24"], "dipole_D": 0.84, "symmetry_number": 2}, "SiH3N(CH3)2": {"spin": "singlet", "reacting_bonds": ["Si–N 1.72 Å, order 1.11"], "charges_e": ["Si +0.34"], "dipole_D": 1.06, "symmetry_number": 1}, "SiHI2N(CH3)2": {"spin": "singlet", "reacting_bonds": ["Si–N 1.70 Å, order 1.25"], "charges_e": ["Si +0.29"], "dipole_D": 2.42, "symmetry_number": 1}, "SiH4": {"spin": "singlet", "reacting_bonds": ["Si–H 1.48 Å, order 0.96"], "charges_e": ["Si +0.29"], "dipole_D": 0.0, "symmetry_number": 12}}, "reaction_enthalpy_at_298_K_kJ_mol": {"ωB97M-V": -29.2, "PW6B95-D3(BJ)": -28.7, "PBE0-D3(BJ)": -29.2, "r²SCAN-D4": -29.2, "CCSD(T)": -31.8, "range": "3.1 kJ/mol, 10% of their mean size", "signs": "agree"}, "of_which_zero_point_kJ_mol": -2.8, "reaction_entropy_at_298_K_J_mol_K": -23.4, "ωB97M-V_reaction_free_energy_at_1_bar_kJ_mol": {"100 °C": -20.0, "200 °C": -17.0, "300 °C": -13.9, "400 °C": -10.7}, "paths": [{"whole_spin": "singlet", "tries": 128, "path": "The lowest found. A lower one may exist.", "stages": [{"saddle_between": "the reactants' complex and the products' complex, by descents on the potential, whose saddle is like this one", "imaginary_mode_cm-1": "337i", "enthalpy_over_the_free_reactants_at_298_K_kJ_mol": {"ωB97M-V": 70.0, "PW6B95-D3(BJ)": 62.5, "PBE0-D3(BJ)": 57.6, "r²SCAN-D4": 65.7, "CCSD(T)": 68.8, "range": "12.4 kJ/mol, 19% of their mean size", "signs": "agree"}, "of_which_zero_point_kJ_mol": 7.7, "entropy_at_298_K_J_mol_K": -199.7, "parting": ["Si–H 1.77 Å, order 0.41", "Si–N 1.99 Å, order 0.57"], "forming": ["Si–N 1.82 Å, order 0.84", "Si–H 1.65 Å, order 0.52"], "other_bonds_between_the_two": ["Si–Si 2.80 Å, order 0.19"], "charge_on_the_first_reactants_atoms_e": -0.1, "structure_Å": "I 0.00 0.00 0.00; Si 0.88 -0.01 2.35; H 1.50 -0.23 3.99; H -0.40 -0.35 3.00; I 1.72 2.25 2.47; C 3.11 -1.22 1.08; H 3.48 -0.18 1.03; H 2.68 -1.48 0.10; H 3.95 -1.89 1.31; N 2.11 -1.34 2.15; C 1.43 -2.66 2.09; H 0.74 -2.76 2.94; H 2.19 -3.45 2.15; H 0.86 -2.75 1.15; Si 2.90 -1.10 3.96; H 3.62 -2.41 3.71; H 2.70 -1.24 5.44; H 3.84 0.00 3.67"}]}], "rates": {"°C": [100, 200, 300, 400], "log10_rate_constant_cm3_per_molecule_and_s": {"ωB97M-V": [-26.6, -24.4, -22.9, -21.9], "PW6B95-D3(BJ)": [-25.6, -23.6, -22.3, -21.3], "PBE0-D3(BJ)": [-24.9, -23.0, -21.8, -20.9], "r²SCAN-D4": [-26.0, -23.9, -22.5, -21.5], "CCSD(T)": [-26.5, -24.3, -22.8, -21.8], "range": [1.7, 1.4, 1.1, 1.0]}, "ωB97M-V_log10_chance_per_collision": [-17.1, -14.9, -13.5, -12.5], "ωB97M-V_limited_at_300_°C_by": "a saddle", "ωB97M-V_tunnelling_factor_at_the_highest_saddle": [1.1, 1.0, 1.0, 1.0]}, "doubts": ["Some of these results are doubtful; see the notes after them."], "notes_on_the_results": {"doubts": ["On the potential the singlet saddle's descent towards the reactants stops in a strained form, about 37 kJ/mol over them. The way between the two wasn't sought, so the barrier may be higher."]}, "run_times": ["search over shapes, conformers and spins, with the learned potential OrbMol-v2, 4 runs (5 to 13 atoms): 13 to 27 s each on 4 vCPUs (AMD EPYC, Intel Xeon).", "ωB97X-D3(BJ) relaxations and vibrations, and single points in four functionals, in PySCF, 3 runs (5 to 13 atoms): 24 to 245 s each on 4 vCPUs (AMD EPYC).", "ωB97X-D3(BJ) relaxations and vibrations, and single points in four functionals, in PySCF (13 atoms): 608 s on 8 vCPUs (Intel Xeon).", "search for a reaction's path, with the learned potential OrbMol-v2, 2 runs (18 atoms): 315 to 458 s each on 16 vCPUs (AMD EPYC, Intel Xeon).", "ωB97X-D3(BJ) saddle search and vibrations, and single points in four functionals, in PySCF (18 atoms): 1,488 s on 8 vCPUs (Intel Xeon).", "CCSD(T) in a triple-zeta basis, and MP2 in that and a quadruple-zeta one, in PySCF (18 atoms): 3,413 s on 32 vCPUs (AMD EPYC).", "CCSD(T) in a triple-zeta basis, and MP2 in that and a quadruple-zeta one, in PySCF, 2 runs (5 to 13 atoms): 122 to 349 s each on 8 vCPUs (AMD EPYC).", "CCSD(T) in a triple-zeta basis, and MP2 in that and a quadruple-zeta one, in PySCF (13 atoms): 1,818 s on 16 vCPUs (AMD EPYC).", "CCSD(T) in a triple-zeta basis, and MP2 in that and a quadruple-zeta one, in PySCF (5 atoms): 38 s on 4 vCPUs (AMD EPYC)."]}